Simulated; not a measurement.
{"formula": "FrAg3O2", "space_group": "P-3m1", "property": "band gap", "method": {"name": "HSE06, without phonons or spin–orbit coupling, but for the values that name the coupling", "program": "dft", "known_error": "In our tests on 80 compounds of Cu or Ag, HSE06 missed the measured gap by 0.35 eV on average, and was usually too narrow."}, "notes": ["HSE06's band edges were sought on its k-mesh, at points where the ground state's bands lie at or near their edges, and where its own levels pointed to a narrower gap. So a place that symmetry doesn't fix is usually taken from those bands, and is only rough.", "The change that spin–orbit coupling makes to the gap is from HSE06 made self-consistent with it.", "Coordinates of k are in the reciprocal axes of the conventional cell.", "The remaining notes are on the crystal's structure and ground state.", "Nearly all the compounds of Fr from which the hull is built are copies of like elements' compounds, so a missing competing phase is likelier than usual."], "structure": {"cell": {"a": 5.67, "c": 5.177}, "sites": [["Fr", "1a", 0, 0, 0], ["Ag", "3f", 0.5, 0, 0.5], ["O", "2d", "1/3", "2/3", 0.254]], "relaxed_in": "r²SCAN+rVV10", "starting_structure": "a guess, made by putting other elements into another crystal's structure, with its cell estimated from like compounds, by learned potentials and a fit to DFT's volumes"}, "values": {"band_gap_eV": 2.5, "gap_type": "indirect", "valence_top_at": "A", "conduction_bottom_at": "Γ", "least_direct_gap_eV": 2.7, "least_direct_gap_at": "near k = (0, 0, 0.06)", "band_gap_with_spin_orbit_eV": 2.46, "least_direct_gap_with_spin_orbit_eV": 2.67}, "ground_state": {"method": "r²SCAN+rVV10", "program": "dft", "energy_above_hull_meV_per_atom": 73, "band_gap_eV": 1.56, "band_gap_with_spin_orbit_eV": 1.53, "magnetic_order": "none"}, "run_times": {"this_property": ["HSE06 single point with band energies, 2 runs (6 atoms): 7 s (36 k-points, bands at 1 k-point) and 16 s (80 k-points, bands at 2 k-points) on 16 vCPUs (Intel Xeon).", "HSE06+SOC single point with band energies (6 atoms, 36 k-points, bands at 1 k-point): 95 s on 32 vCPUs (Intel Xeon).", "Together these used 57 vCPU-minutes."]}}